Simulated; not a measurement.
{"reaction": "Al(CH3CH(CH3)O)(CH3)2 + cyclo[OSiH2OSiH2OSiH2OSiH2] → Al(OSiH2OSiH2OSiH2OSiH2OCH(CH3)2)(CH3)2", "site": "cyclo[OSiH2OSiH2OSiH2OSiH2] stands for a siloxane ring of four Si. The surface is silica.", "what": "Exchange, which opens the ring. It breaks Al–O and Si–O, and makes Al–O and Si–O.", "abbreviations": {"CH3CH(CH3)O": "isopropoxide"}, "about": "In area-selective deposition, unwanted growth often starts at a few sites or flaws of the surface that should stay bare. This is one first reaction at such a site, of a precursor, a fragment of one, an inhibitor, a co-reactant or a by-product. The second reactant is a small molecule that stands for one site of a surface, and its other groups only cap the bonds that would go on into the solid. It's free in the gas, so it lacks the solid's stiffness, crowding and neighbouring sites, and a cap that bends round and binds can set a value or a trend. Each molecule is taken as a monomer, though some dimerise, as many of Al's do. The entropies and rates are those of two free molecules, so they don't give a chance of sticking to a surface. The reaction was listed by rule, so the same pair may react faster in another way, and its molecules may never have been made. A complex may be held by a cap, and needn't be the lowest. Formulas show which atoms were joined at the start, and no multiple bonds.", "method": {"program": "PySCF 2.15.1, in Gaussian basis sets with density fitting. Elements beyond Kr have scalar-relativistic core potentials, and lighter ones no relativity.", "search": "The learned potential OrbMol-v2 searched each molecule's shapes, conformers and spins. It sought the path from random guesses with the bonds half made, and by drawing the free molecules together, and followed each saddle down on both sides. Isomers of one complex are taken to interconvert freely.", "structures": "The lowest few forms of each molecule and the lowest path's saddles were relaxed in ωB97X-D3(BJ), in def2-TZVP with def2-SVP on C and H. So were that path's intermediates, and the reactants' complex and the deepest one where the potential binds them by over 34 kJ/mol, in one whole spin. That functional also gave the harmonic vibrations (by finite differences), the dipoles, the Mayer bond orders and the Hirshfeld charges, whose free atoms are spherical, spin-restricted Hartree–Fock ones.", "energies": "Single points on those structures in def2-TZVPD, with no counterpoise correction. ωB97M-V is the main method, and each molecule has the spin that is lowest in it. Open shells are unrestricted, and so is a singlet saddle, pair's complex or molecule with a partly filled d shell, where ωB97X-D3(BJ) finds that lower. Those states were tested for stability only in that functional, from which the others start. The d⁰ molecules of Cr, Ru and Os were tested too, unless a doubt says otherwise, but are taken as open shells only where all four functionals prefer that by 8 kJ/mol or more, since exact exchange favours it. Other singlet molecules are restricted and untested. r²SCAN has no exact exchange, and usually puts barriers too low. Spin–orbit coupling is left out, but for the levels of free O, OH and halogen atoms, which are from separate first-order PBE0 runs in our DFT code.", "thermal_terms": "Ideal gases at 1 bar, of rigid rotors with unscaled harmonic vibrations, each in one conformer. The entropy of modes under about 100 cm⁻¹ is damped by Grimme's formula. All the methods share these terms.", "rates": "Transition-state theory from the free reactants over each saddle, with Eckart's tunnelling. That is in series with their meeting, as hard spheres 5 Å across, and with the products' parting, by detailed balance with such a meeting (or for a single product, with its falling apart at kT/h). They're forward rates, in the limit of high pressure, with any complex in a steady state. An error of 10 kJ/mol changes one eightfold at 300 °C. The shared entropies' error can be tenfold too, and isn't in the spread."}, "known_errors": ["Against measurements on small molecules, ωB97M-V missed three of our five marks. Its reaction enthalpies are off by 7 kJ/mol on average (8%) in 27 cases with no transition metal, which passed, and by 20 (24%) in 14 with one, which missed. Its 16 rates of abstraction are off threefold on average, which passed. Its 12 other rates are off twentyfold, and their changes between like cases by 106%, which missed. The worst are its only two of transition metals: Ti(NMe2)4 with NH3 is ten million times too slow, for no known reason, and Fe(CO)4 with H2, which changes spin, 20,000 times too fast. Its 20 activation energies are off by 7 kJ/mol (42%), which missed. In that order CCSD(T), which lacks that Ti case, is off by 6%, 16%, elevenfold, eightfold and 21%. Four more cases have no calculated rate. Nearly all the rates are of silanes and germanes, and none is of Mo, W, Ru, Rh or Ir, nor of an exchange between centres, a silylation, an addition to an oxo or a transfer of O.", "In 47 random cases with a rate, most of them small, a separate search from other random starts gave one over ten times higher in 1 (2%), by 300,000 times, and over ten times lower in 2.", "DFT refines only the potential's lowest saddle for a stage, unless that fails. ", "No site's model was checked against a measurement on a surface. So a small difference between two sites may be chance."], "molecules": {"Al(CH3CH(CH3)O)(CH3)2": {"spin": "singlet", "reacting_bonds": ["Al–O 1.70 Å, order 1.14"], "charges_e": ["Al +0.61"], "dipole_D": 0.99, "symmetry_number": 1}, "cyclo[OSiH2OSiH2OSiH2OSiH2]": {"spin": "singlet", "reacting_bonds": ["Si–O 1.63 Å, order 1.12"], "charges_e": ["Si +0.50"], "dipole_D": 0.0, "symmetry_number": 4}, "Al(OSiH2OSiH2OSiH2OSiH2OCH(CH3)2)(CH3)2": {"spin": "singlet", "reacting_bonds": ["Al–O 1.77 Å, order 0.83", "Si–O 1.70 Å, order 0.90"], "charges_e": ["Al +0.48", "Si +0.48"], "dipole_D": 4.91, "symmetry_number": 1}}, "the_parted_bond_in_the_product": "Al–O 1.95 Å, order 0.45", "reaction_enthalpy_at_298_K_kJ_mol": {"ωB97M-V": -110.8, "PW6B95-D3(BJ)": -113.0, "PBE0-D3(BJ)": -107.1, "r²SCAN-D4": -107.5, "range": "5.9 kJ/mol, 5% of their mean size", "signs": "agree"}, "of_which_zero_point_kJ_mol": 10.6, "reaction_entropy_at_298_K_J_mol_K": -223.9, "ωB97M-V_reaction_free_energy_at_1_bar_kJ_mol": {"100 °C": -27.9, "200 °C": -6.7, "300 °C": 14.1, "400 °C": 34.6}, "paths": [{"whole_spin": "singlet", "tries": 96, "path": "The lowest found. A lower one may exist.", "stages": [{"no_barrier": "On the potential the free reactants can fall together into an intermediate with both the old and the new bonds with no barrier. ωB97X-D3(BJ) single points at 24 places on that approach, from +4 to -112 kJ/mol over those molecules in their lowest spins, show none over 4 kJ/mol, though one between two of them wouldn't show, and that functional and basis tend to bind more than ωB97M-V does."}, {"saddle_between": "an intermediate with both the old and the new bonds and the product, by descents on the potential, whose saddle is like this one", "imaginary_mode_cm-1": "80i", "enthalpy_over_the_free_reactants_at_298_K_kJ_mol": {"ωB97M-V": -89.7, "PW6B95-D3(BJ)": -93.8, "PBE0-D3(BJ)": -92.0, "r²SCAN-D4": -89.0, "range": "4.8 kJ/mol, 5% of their mean size", "signs": "agree"}, "of_which_zero_point_kJ_mol": 9.2, "entropy_at_298_K_J_mol_K": -239.6, "parting": ["Al–O 1.84 Å, order 0.61", "Si–O 1.84 Å, order 0.68"], "forming": ["Al–O 1.86 Å, order 0.60", "Si–O 1.83 Å, order 0.71"], "charge_on_the_first_reactants_atoms_e": 0.09, "structure_Å": "Al 0.00 0.00 0.00; C 0.60 0.57 1.77; H 0.79 1.66 1.79; H -0.16 0.37 2.55; H 1.53 0.07 2.08; C -1.68 0.60 -0.79; H -1.83 0.19 -1.80; H -2.55 0.29 -0.18; H -1.73 1.70 -0.87; C -0.70 -2.84 1.50; H 0.17 -2.61 2.12; H -1.44 -2.03 1.63; H -1.16 -3.77 1.86; C -0.31 -2.97 0.04; H 0.44 -3.78 -0.07; C -1.49 -3.24 -0.88; H -1.98 -4.18 -0.60; H -2.23 -2.43 -0.81; H -1.16 -3.32 -1.93; O 0.36 -1.77 -0.37; O 1.89 -0.42 -4.97; Si 0.48 -1.01 -4.38; H -0.10 -1.92 -5.39; H -0.43 0.14 -4.10; O 0.72 -1.85 -3.01; Si 1.65 -1.69 -1.66; H 3.01 -1.26 -2.18; H 2.09 -3.05 -1.21; O 1.43 0.07 -1.19; Si 2.53 1.26 -1.58; H 1.98 2.50 -0.98; H 3.85 0.91 -1.01; O 2.61 1.44 -3.19; Si 3.04 0.65 -4.56; H 4.32 -0.05 -4.35; H 3.15 1.67 -5.63"}], "lowest_complexes_found": [{"what": "an intermediate with both the old and the new bonds", "enthalpy_over_the_free_reactants_at_298_K_kJ_mol": {"ωB97M-V": -98.0, "PW6B95-D3(BJ)": -100.9, "PBE0-D3(BJ)": -99.0, "r²SCAN-D4": -95.4, "range": "5.5 kJ/mol, 6% of their mean size", "signs": "agree"}, "entropy_at_298_K_J_mol_K": -217.8, "parting": ["Al–O 1.81 Å, order 0.67", "Si–O 1.76 Å, order 0.78"], "forming": ["Al–O 1.89 Å, order 0.55", "Si–O 1.91 Å, order 0.56"], "charge_on_the_first_reactants_atoms_e": 0.06}, {"what": "the reactants' complex", "enthalpy_over_the_free_reactants_at_298_K_kJ_mol": {"ωB97M-V": -75.9, "PW6B95-D3(BJ)": -81.5, "PBE0-D3(BJ)": -71.0, "r²SCAN-D4": -70.4, "range": "11.1 kJ/mol, 15% of their mean size", "signs": "agree"}, "entropy_at_298_K_J_mol_K": -234.1, "parting": ["Al–O 1.76 Å, order 0.91", "Si–O 1.70 Å, order 0.90"], "forming": ["Al–O 1.98 Å, order 0.44", "Si–O 2.89 Å, order 0.04"], "charge_on_the_first_reactants_atoms_e": -0.16}]}], "rates": {"°C": [100, 200, 300, 400], "log10_rate_constant_cm3_per_molecule_and_s": {"ωB97M-V": [-9.6, -9.6, -10.2, -11.2], "PW6B95-D3(BJ)": [-9.6, -9.6, -10.0, -10.9], "PBE0-D3(BJ)": [-9.6, -9.6, -10.1, -11.0], "r²SCAN-D4": [-9.6, -9.6, -10.3, -11.2], "range": [0.0, 0.0, 0.3, 0.3]}, "ωB97M-V_log10_chance_per_collision": [0.0, -0.1, -0.7, -1.7], "ωB97M-V_limited_at_300_°C_by": "a saddle", "ωB97M-V_tunnelling_factor_at_the_highest_saddle": [1.0, 1.0, 1.0, 1.0]}, "doubts": ["Some of these results are doubtful; see the notes after them."], "notes_on_the_results": {"doubts": ["In the product the new group has bent back and binds the metal again (Al–O 1.95 Å, order 0.45), which lowers its enthalpy and entropy. A surface may not allow that, unless it's by a neighbouring group of the site itself.", "Its highest saddle lies below the free reactants in electronic energy, where transition-state theory overstates the rate.", "In the product the parted bond is only 0.25 Å longer than it was, so some of it remains, as a bridge or as in a σ complex."]}, "run_times": ["search over shapes, conformers and spins, with the learned potential OrbMol-v2, 2 runs (16 to 20 atoms): 26 to 70 s each on 4 vCPUs (AMD EPYC, Intel Xeon).", "ωB97X-D3(BJ) relaxations and vibrations, and single points in four functionals, in PySCF (20 atoms): 726 s on 8 vCPUs (AMD EPYC).", "ωB97X-D3(BJ) relaxations and vibrations, and single points in four functionals, in PySCF (16 atoms): 630 s on 16 vCPUs (AMD EPYC).", "search over shapes, conformers and spins, with the learned potential OrbMol-v2 (36 atoms): 281 s on 16 vCPUs (AMD EPYC).", "ωB97X-D3(BJ) relaxations and vibrations, and single points in four functionals, in PySCF (36 atoms): 4,926 s on 32 vCPUs (AMD EPYC).", "search for a reaction's path, with the learned potential OrbMol-v2 (36 atoms): 1,971 s on 16 vCPUs (AMD EPYC).", "ωB97X-D3(BJ) single points along a path, in PySCF (36 atoms): 1,568 s on 32 vCPUs (AMD EPYC).", "ωB97X-D3(BJ) saddle search and vibrations, and single points in four functionals, in PySCF (36 atoms): 7,054 s on 32 vCPUs (AMD EPYC).", "ωB97X-D3(BJ) relaxation of a complex, its vibrations, and single points in four functionals, in PySCF, 2 runs (36 atoms): 5,415 to 6,105 s each on 32 vCPUs (AMD EPYC)."]}